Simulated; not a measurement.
{"formula": "Zr2Mn2C3", "space_group": "C2/m", "property": "magnetic ground state among collinear orders", "method": {"name": "r²SCAN", "program": "dft", "known_error": "On metals of V to Ni other than oxides and halides in our tests, it told rightly whether a magnet has a net moment or is an antiferromagnet in 82 of 96, made strong magnets' net moments 14% too large on average, and gave moments to 13 of 22 that have no magnetic order. Its competing phases and elements may have used any of our builds. Put on one zero, their energies agreed within 0.13 meV per atom in nine of ten, but about one magnetic run in fifty ended in another state."}, "notes": ["The moments are spins alone, and a site's is that within a sphere whose radius is about 0.4 of its atom's shortest bond.", "Plain r²SCAN's moments in the antiferromagnetic metals that we tested were about right where the measured ones are large, but 1 to 2 μB too high where those are about 2 μB or less. Plain r²SCAN also gives moments, small or large, to many metals that have no magnetic order."], "caution": "Some of these results are doubtful; see the notes after them.", "values": {"magnetic_order": "antiferromagnetic", "kind_of_order_is_decided_in_this_method": true, "net_moment_μB_per_formula_unit": 0.0, "site_moments_μB": {"Mn": [2.53, -2.53]}, "list_of_orders": [{"order": "the ground state's order (spins opposed in half of the Mn–Mn pairs at 2.80 Å, all at 3.99 Å and all at 4.04 Å)", "energy_meV_per_magnetic_atom": -126}, {"order": "spins opposed in all of the Mn–Mn pairs at 2.80 Å, all at 3.99 Å and none at 4.04 Å", "energy_meV_per_magnetic_atom": -66}, {"order": "spins opposed in all of the Mn–Mn pairs at 2.80 Å, all at 3.99 Å and all at 4.04 Å", "energy_meV_per_magnetic_atom": -25}, {"order": "spins opposed in none of the Mn–Mn pairs at 2.80 Å, all at 3.99 Å and none at 4.04 Å", "energy_meV_per_magnetic_atom": -3.8}, {"order": "parallel spins", "energy_meV_per_magnetic_atom": 0}]}, "structure": {"cell": {"a": 10.776, "b": 3.199, "c": 5.244, "beta": 108.25}, "sites": [["Zr", "4i", 0.3863, 0, 0.157], ["Mn", "4i", 0.1484, 0, 0.3417], ["C", "2a", 0, 0, 0], ["C", "4i", 0.2462, 0, 0.7353]], "relaxed_in": "r²SCAN", "starting_structure": "a guess, made by putting other elements into a known structure and scaling its cell"}, "ground_state": {"method": "r²SCAN", "program": "dft", "energy_above_hull_meV_per_atom": 64}, "notes_on_the_results": {"notes": ["By their coarse meshes of k-points, the list's energies can be several meV off.", "Spins are opposed in half of the Mn–Mn pairs at 2.80 Å and in all at 3.20 Å. The spins form (110) layers 0.9 to 2.1 Å apart, two up and two down.", "This is the lowest state found from 27 collinear starts. The list's distances and energies, per Mn, are from rougher runs with fewer k-points, on one structure close to the final one. With the two compared states relaxed and with the full k-points, this state lies 96 meV per Mn below parallel spins. The list leaves out further states, from +16.0 up.", "In its magnetic order, a distortion strains the crystal by up to 0.6% and shifts atoms by up to 0.05 Å, which is averaged out in the structure that is given."]}}